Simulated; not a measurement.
{"step": "cyclo[CH(SiCl2)CHCHCHCH]* → cyclo[CH(SiCl)CHCHCHCH]* + Cl*", "face": "CsCl-type RuSi(110)", "method": "r²SCAN+rVV10 single points in two plane-wave PAW programs, our DFT code and VASP 6.6.1 (at 600 eV, mostly on its GW or hard potentials, with real-space projectors and from a rough start in RPBE), on a saddle and the minima on its two sides, as rev-vdW-DF2 made them from a learned potential's path. They share the slab of 64 atoms, the k-mesh and the smearing. Both values are without spin, so that they can be compared. rev-vdW-DF2 found no moment at the saddle, though r²SCAN may have a lower, magnetic state. The minima needn't be the lowest states of the reactants and products, and a star marks what is adsorbed. This tests the programs, and says nothing of the functional's own error.", "bonded": {"before": "Cl to 1 Ru; Si to 1 Ru and 1 Si; C to 1 Ru (×4)", "top": "Cl to 1 Ru; Si to 2 Ru and 1 Si; C to 1 Ru (×4)", "after": "Cl to 2 Ru; Si to 2 Ru and 1 Si; C to 1 Ru (×4)"}, "top_above_the_minimum_before_it_eV": {"our DFT code": 0.714, "VASP": 0.718, "difference": "0.004 eV, 0.6% of their mean size"}, "top_above_the_minimum_after_it_eV": {"our DFT code": 0.144, "VASP": 0.143, "difference": "0.001 eV, 0.7% of their mean size"}, "run_times": ["r²SCAN+rVV10 single point on a slab in our DFT code, with a search for lower electronic states, 3 runs (77 atoms): 94 to 240 s each on 16 vCPUs (AMD EPYC, Intel Xeon)."]}